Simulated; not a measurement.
{"series": "Grain boundaries in CuAl2 (θ phase): twins by 180° about the boundary's normal", "what_changes": "the plane", "about": "These values are gathered from the members' own records, and the series may have further members that aren't given here. A pair of members is compared in the methods that have both. The methods disagree on it if two put it in opposite orders, each by more than any stated margin, and it's otherwise too close to tell if one is within that margin. Signs are counted likewise. A percentage is null where the mean size is within the margin. Agreement between methods doesn't show that they're right.", "quantities": [{"quantity": "the boundary's energy, in J/m²", "methods_and_checks": ["DFT at 0 K in the DFT code, on the lowest form that a search with potentials found, but for any that was set aside. r²SCAN relaxed it, and PBEsol and RPBE are single points, scaled to their own bulk volumes. The boundary has the crystal's own composition. The parted faces keep the boundary's repeat, with no larger reconstruction, and may keep part of the boundary. A larger repeat or a further search may find a weaker cut. Our energies of conducting compounds' boundaries have no lab check, as we found no usable measurement."], "members": [{"member": "(101)[010] symmetric tilt boundary", "note": "Few or none of the search's random starts led straight to this form, so a lower one may well exist.", "r²SCAN": 0.217, "PBEsol": 0.285, "RPBE": 0.214}, {"member": "(211) twin boundary", "r²SCAN": 0.283, "PBEsol": 0.306, "RPBE": 0.264}, {"member": "(112)[1-10] symmetric tilt boundary", "note": "Few or none of the search's random starts led straight to this form, so a lower one may well exist.", "r²SCAN": 0.232, "PBEsol": 0.294, "RPBE": 0.219}, {"member": "Σ5 (310)[001] symmetric tilt boundary", "r²SCAN": 0.273, "PBEsol": 0.285, "RPBE": 0.25}, {"member": "(301)[010] symmetric tilt boundary", "r²SCAN": 0.508, "PBEsol": 0.528, "RPBE": 0.455}, {"member": "(111)[1-10] symmetric tilt boundary", "note": "Few or none of the search's random starts led straight to this form, so a lower one may well exist.", "r²SCAN": 0.449, "PBEsol": 0.479, "RPBE": 0.387}, {"member": "(321) twin boundary", "r²SCAN": 0.424, "PBEsol": 0.421, "RPBE": 0.367}, {"member": "(103)[010] symmetric tilt boundary", "r²SCAN": 0.413, "PBEsol": 0.444, "RPBE": 0.355}, {"member": "(312) twin boundary", "r²SCAN": 0.326, "PBEsol": 0.338, "RPBE": 0.289}, {"member": "(411) twin boundary", "r²SCAN": 0.447, "PBEsol": 0.465, "RPBE": 0.41}, {"member": "(213) twin boundary", "note": "The grains are distorted even in their middles (an atom's neighbours lie up to 0.14 Å from their places), so the two boundaries interact. ", "r²SCAN": 0.355, "PBEsol": 0.366, "RPBE": 0.312}, {"member": "Σ5 (210)[001] symmetric tilt boundary", "r²SCAN": 0.379, "PBEsol": 0.384, "RPBE": 0.333}, {"member": "(201)[010] symmetric tilt boundary", "r²SCAN": 0.226, "PBEsol": 0.245, "RPBE": 0.201}, {"member": "(332)[1-10] symmetric tilt boundary", "r²SCAN": 0.221, "PBEsol": 0.216, "RPBE": 0.175}, {"member": "(431) twin boundary", "r²SCAN": 0.468, "PBEsol": 0.5, "RPBE": 0.417}, {"member": "(114)[1-10] symmetric tilt boundary", "r²SCAN": 0.217, "PBEsol": 0.24, "RPBE": 0.193}, {"member": "(323) twin boundary", "r²SCAN": 0.395, "PBEsol": 0.423, "RPBE": 0.332}, {"member": "(102)[010] symmetric tilt boundary", "r²SCAN": 0.357, "PBEsol": 0.392, "RPBE": 0.31}], "agreement": {"margin": 0.02, "all methods": {"on_each_member's_sign": {"agree": 18, "disagree": 0}, "on_each_pair's_order": {"agree": 127, "disagree": 0, "too_close_to_tell": 26}}, "PBEsol against r²SCAN": {"on_each_member's_sign": {"agree": 18, "disagree": 0}, "on_each_pair's_order": {"agree": 130, "disagree": 0, "too_close_to_tell": 23}, "mean_difference": 0.0234, "mean_absolute_difference_as_percent_of_the_mean_size": 7.1, "mean_absolute_difference_in_changes_between_members_as_percent_of_their_mean_size": 18.2}, "RPBE against r²SCAN": {"on_each_member's_sign": {"agree": 18, "disagree": 0}, "on_each_pair's_order": {"agree": 133, "disagree": 0, "too_close_to_tell": 20}, "mean_difference": -0.0393, "mean_absolute_difference_as_percent_of_the_mean_size": 11.4, "mean_absolute_difference_in_changes_between_members_as_percent_of_their_mean_size": 18.0}}}, {"quantity": "the work of separation, in J/m²", "methods_and_checks": ["DFT at 0 K in the DFT code, on the lowest form that a search with potentials found, but for any that was set aside. r²SCAN relaxed it, and PBEsol and RPBE are single points, scaled to their own bulk volumes. The boundary has the crystal's own composition. The parted faces keep the boundary's repeat, with no larger reconstruction, and may keep part of the boundary. A larger repeat or a further search may find a weaker cut. Our energies of conducting compounds' boundaries have no lab check, as we found no usable measurement."], "members": [{"member": "(101)[010] symmetric tilt boundary", "note": "Few or none of the search's random starts led straight to this form, so a lower one may well exist.", "r²SCAN": 2.26, "PBEsol": 2.41, "RPBE": 1.8}, {"member": "(211) twin boundary", "r²SCAN": 2.2, "PBEsol": 2.37, "RPBE": 1.75}, {"member": "(112)[1-10] symmetric tilt boundary", "note": "Few or none of the search's random starts led straight to this form, so a lower one may well exist.", "r²SCAN": 2.27, "PBEsol": 2.48, "RPBE": 1.83}, {"member": "Σ5 (310)[001] symmetric tilt boundary", "r²SCAN": 2.49, "PBEsol": 2.67, "RPBE": 2.0}, {"member": "(301)[010] symmetric tilt boundary", "r²SCAN": 2.32, "PBEsol": 2.52, "RPBE": 1.86}, {"member": "(111)[1-10] symmetric tilt boundary", "note": "Few or none of the search's random starts led straight to this form, so a lower one may well exist.", "r²SCAN": 2.24, "PBEsol": 2.4, "RPBE": 1.8}, {"member": "(321) twin boundary", "r²SCAN": 2.2, "PBEsol": 2.44, "RPBE": 1.79}, {"member": "(103)[010] symmetric tilt boundary", "r²SCAN": 2.12, "PBEsol": 2.27, "RPBE": 1.7}, {"member": "(312) twin boundary", "r²SCAN": 2.34, "PBEsol": 2.54, "RPBE": 1.88}, {"member": "(411) twin boundary", "r²SCAN": 2.27, "PBEsol": 2.46, "RPBE": 1.81}, {"member": "(213) twin boundary", "note": "The grains are distorted even in their middles (an atom's neighbours lie up to 0.14 Å from their places), so the two boundaries interact. ", "r²SCAN": 2.24, "PBEsol": 2.42, "RPBE": 1.79}, {"member": "Σ5 (210)[001] symmetric tilt boundary", "r²SCAN": 2.13, "PBEsol": 2.35, "RPBE": 1.71}, {"member": "(201)[010] symmetric tilt boundary", "r²SCAN": 2.42, "PBEsol": 2.61, "RPBE": 1.94}, {"member": "(332)[1-10] symmetric tilt boundary", "r²SCAN": 2.38, "PBEsol": 2.56, "RPBE": 1.93}, {"member": "(431) twin boundary", "r²SCAN": 2.09, "PBEsol": 2.26, "RPBE": 1.68}, {"member": "(114)[1-10] symmetric tilt boundary", "r²SCAN": 2.29, "PBEsol": 2.45, "RPBE": 1.84}, {"member": "(323) twin boundary", "r²SCAN": 2.2, "PBEsol": 2.37, "RPBE": 1.78}, {"member": "(102)[010] symmetric tilt boundary", "r²SCAN": 2.2, "PBEsol": 2.37, "RPBE": 1.77}], "agreement": {"margin": 0.04, "all methods": {"on_each_member's_sign": {"agree": 18, "disagree": 0}, "on_each_pair's_order": {"agree": 102, "disagree": 0, "too_close_to_tell": 51}}, "PBEsol against r²SCAN": {"on_each_member's_sign": {"agree": 18, "disagree": 0}, "on_each_pair's_order": {"agree": 106, "disagree": 0, "too_close_to_tell": 47}, "mean_difference": 0.183, "mean_absolute_difference_as_percent_of_the_mean_size": 8.1, "mean_absolute_difference_in_changes_between_members_as_percent_of_their_mean_size": 23.1}, "RPBE against r²SCAN": {"on_each_member's_sign": {"agree": 18, "disagree": 0}, "on_each_pair's_order": {"agree": 108, "disagree": 0, "too_close_to_tell": 45}, "mean_difference": -0.444, "mean_absolute_difference_as_percent_of_the_mean_size": 19.7, "mean_absolute_difference_in_changes_between_members_as_percent_of_their_mean_size": 22.0}}}, {"quantity": "the excess volume, in Å³/Å²", "methods_and_checks": ["DFT at 0 K in the DFT code, on the lowest form that a search with potentials found, but for any that was set aside. r²SCAN relaxed it, and PBEsol and RPBE are single points, scaled to their own bulk volumes. The boundary has the crystal's own composition. The parted faces keep the boundary's repeat, with no larger reconstruction, and may keep part of the boundary. A larger repeat or a further search may find a weaker cut. Our energies of conducting compounds' boundaries have no lab check, as we found no usable measurement."], "members": [{"member": "(101)[010] symmetric tilt boundary", "note": "Few or none of the search's random starts led straight to this form, so a lower one may well exist.", "r²SCAN": -0.04}, {"member": "(211) twin boundary", "r²SCAN": 0.0}, {"member": "(112)[1-10] symmetric tilt boundary", "note": "Few or none of the search's random starts led straight to this form, so a lower one may well exist.", "r²SCAN": 0.06}, {"member": "Σ5 (310)[001] symmetric tilt boundary", "r²SCAN": 0.07}, {"member": "(301)[010] symmetric tilt boundary", "r²SCAN": -0.04}, {"member": "(111)[1-10] symmetric tilt boundary", "note": "Few or none of the search's random starts led straight to this form, so a lower one may well exist.", "r²SCAN": 0.04}, {"member": "(321) twin boundary", "r²SCAN": 0.03}, {"member": "(103)[010] symmetric tilt boundary", "r²SCAN": -0.02}, {"member": "(312) twin boundary", "r²SCAN": -0.02}, {"member": "(411) twin boundary", "r²SCAN": 0.09}, {"member": "(213) twin boundary", "note": "The grains are distorted even in their middles (an atom's neighbours lie up to 0.14 Å from their places), so the two boundaries interact. ", "r²SCAN": 0.09}, {"member": "Σ5 (210)[001] symmetric tilt boundary", "r²SCAN": 0.02}, {"member": "(201)[010] symmetric tilt boundary", "r²SCAN": -0.03}, {"member": "(332)[1-10] symmetric tilt boundary", "r²SCAN": 0.11}, {"member": "(431) twin boundary", "r²SCAN": -0.03}, {"member": "(114)[1-10] symmetric tilt boundary", "r²SCAN": 0.0}, {"member": "(323) twin boundary", "r²SCAN": -0.02}, {"member": "(102)[010] symmetric tilt boundary", "r²SCAN": -0.06}]}]}